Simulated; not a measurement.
{"material": "P-3m1 PdTe₂(0001) on P-3m1 HfS₂(0001)", "family": "metals on semiconductors and insulators", "design": {"substrate": "HfS2", "film": "PdTe2", "fit": 1}, "method": "One abrupt interface between two stoichiometric slabs in vacuum, at 0 K, with the film strained to the substrate. Indices are on the axes of each space group's standard setting. Each crystal was relaxed beforehand in r²SCAN+rVV10 in VASP. The learned potential PET-MAD ranked its faces and endings, and with D3 chose the arrangement, and but for magnetic metals and some other magnets set the film's thinning and inner displacements and each slab's far face, which DFT holds as they are. r²SCAN+rVV10 in our DFT code (PAW, 480 eV, dipole correction) relaxed up to 6 Å on each side of the interface, and the same atoms of each slab alone, for up to three pairs of endings. The values are those of the pair with the highest work of separation less the cost of its two cuts, which is the potential's less what the bare slabs gain in DFT. Band edges are those of the unstrained bulk crystals in HSE06, plus any spin–orbit shift from r²SCAN in VASP, lined up by the atoms' potentials in each slab's middle, and followed to the interface along any field there.", "check_against_measurements": {"summary": "The barriers were compared with published measurements on 249 pairs, whatever face was measured and with a pair's two barriers related by its measured gap, and were 0.45 eV off for electrons and 0.53 for holes (root mean square), with the largest misses on wide gaps. Their differences between two substrates under one metal beat predicting none, though for electrons only narrowly without the gaps of over 5 eV, but those between two metals on one substrate didn't: they were 0.44 eV off against 0.38, though 70% of those measured at 0.2 eV or more had the right sign. The works were compared with those of 62 pairs, mostly from liquid drops on ceramics or glass and then raised by 28% (the median by which the solid metals' calculated surface energies exceed their liquids' measured surface tensions), and were 0.76 J/m² too high on average, most of all on nitrides, SiC and diamond, and their differences were worse than predicting none (1.04 against 0.54 J/m²). The dipole is unchecked. Where two metals' barriers were calculated to differ by 0.65 eV or more, the measured difference was typically a third of that, so a ranking of metals is the calculation's, and may not hold in real contacts. The 25 electron barriers that were calculated at 0.6 eV or less, with 1.5 eV or more for holes, were 0.5 eV too low on average. About a fifth of the library was added after this comparison: most of its magnets, ordered alloys and semimetals, every crystal of over 24 atoms, and those with Pr, Nd or a noble gas. Eleven electron barriers with those metals, seven of them Cr's, were then 0.77 eV off, or 0.43 without Cr on BN, which was 2.2 eV too low. Three more were stopped unfinished.", "properties": {"electron barrier": {"bar": "missed, with an error in a change of substrate of 0.63 eV, against a bar of 0.40 and 1.31 for predicting no change", "least_change_taken_as_resolved": "0.65 eV"}, "hole barrier": {"bar": "missed, with an error in a change of substrate of 0.80 eV, against a bar of 0.40 and 1.71 for predicting no change", "least_change_taken_as_resolved": "0.8 eV"}}, "failed": {"a barrier's change between two metals on one substrate": "an error of 0.44 eV, against a bar of 0.40 and 0.38 for predicting no change", "work of separation": "an error in a change of 1.04 J/m², against a bar of 0.45 and 0.54 for predicting no change"}}, "known_limit": "Against measurements of liquid metals on crystals with a gap, this method's works of separation did worse than predicting no change. They are those of ideal, clean faces, and can be many times the measured ones, above all on diamond, SiC and nitrides.", "warnings": ["Nothing tests how far the two crystals would react in time, or whether this interface could be grown. Other faces, endings or oxygen contents can give very different values."], "substrate": {"formula": "HfS2", "space_group": "P-3m1", "lattice_lengths_A": [3.63, 3.63, 5.885], "face": "(0001)", "cells_in_the_ending": 1, "outer_planes_before_relaxing": "S, Hf at 1.4 Å, S at 2.9 Å", "on_the_relaxed_bare_face": "each element's outermost atom lies at a depth of 0.0 Å for S and 1.4 Å for Hf", "hse06_gap_eV": 1.85, "r2scan_rvv10_gap_without_spin_orbit_coupling_eV": 1.33, "spin_orbit_coupling_included": true, "bare_ionisation_energy_eV": 6.81, "bare_electron_affinity_eV": 4.96}, "film": {"formula": "PdTe2", "space_group": "P-3m1", "lattice_lengths_A": [4.056, 4.056, 5.169], "face": "(0001)", "cells_in_the_ending": 1, "outer_planes_before_relaxing": "Te, Pd at 1.4 Å, Te at 2.7 Å", "on_the_relaxed_bare_face": "each element's outermost atom lies at a depth of 0.0 Å for Te and 1.3 Å for Pd", "note": "The lattice lengths are the unstrained crystal's, and the bare levels the strained film's.", "bare_work_function_eV": 4.86}, "fit": "3 cells of PdTe₂(0001) on 4 of HfS₂(0001), with [01-10] along [11-20], in 45.6 Å² and 75 atoms; the film is strained by +3.4% and +3.4% in the plane and −4.3% along its normal", "values": {"electron_barrier_eV": 0.3, "hole_barrier_eV": 1.54, "work_of_separation_J_per_m2": 0.28, "shortest_distance_across_A": 3.41, "interface_dipole_eV": -0.4}, "standard_errors": {}, "definitions": {"electron_barrier_eV": "The substrate's conduction edge less the Fermi level.", "hole_barrier_eV": "The Fermi level less the substrate's valence edge.", "work_of_separation_J_per_m2": "The energy to part the interface into two relaxed slabs, with the film still strained.", "shortest_distance_across_A": "The shortest distance between an atom of the substrate and one of the film.", "interface_dipole_eV": "How far joining raises the film's levels against the substrate's, from where a common vacuum level puts them."}, "search": ["the learned potential PET-MAD, with D3's dispersion, relaxed 32 placings, and has a work of separation of 0.33 J/m² for this one", "HfS₂ ends, before relaxing and in one cell of its face, in S, Hf at 1.4 Å, S at 2.9 Å", "PdTe₂ ends, before relaxing and in one cell of its face, in Te, Pd at 1.4 Å, Te at 2.7 Å"], "other_endings": [], "bonding": "shortest distance across 3.41 Å (Te–S, the film's atom first); contacts within 1.17 times their covalent radii and 0.7 Å of both atoms' shortest: none", "structure": {"cell_A": [[7.26, 0.0, 0.0], [-3.63, 6.287, 0.0], [0.0, 0.0, 50.4]], "symbols": "S Hf S S Hf S S Hf S S Hf S S Hf S S Hf S S Hf S S Hf S S Hf S S Hf S S Hf S S Hf S S Hf S S Hf S S Hf S S Hf S Te Pd Te Te Pd Te Te Pd Te Te Pd Te Te Pd Te Te Pd Te Te Pd Te Te Pd Te Te Pd Te", "substrate_atoms": 48, "positions_from_the_learned_potential_A": [[1.81, 1.04, 7.15], [3.62, 6.27, 8.58], [-0.0, 2.09, 10.02], [1.81, 1.05, 13.03], [0.0, 0.0, 14.46], [-0.0, 2.1, 15.9], [1.81, 1.05, 18.91], [0.0, 0.0, 20.35], [-0.0, 2.1, 21.78], [1.8, 1.07, 24.77], [-0.01, 0.03, 26.2], [-0.01, 2.13, 27.66], [-0.0, 4.18, 7.15], [5.44, 3.13, 8.58], [-1.82, 5.23, 10.02], [-0.0, 4.19, 13.03], [5.44, 3.14, 14.46], [-1.81, 5.24, 15.9], [-0.0, 4.19, 18.91], [5.44, 3.14, 20.35], [-1.81, 5.24, 21.78], [-0.02, 4.22, 24.77], [-1.83, 3.17, 26.2], [-1.82, 5.26, 27.65], [5.44, 1.04, 7.15], [-0.01, 6.27, 8.58], [3.63, 2.09, 10.02], [5.44, 1.05, 13.03], [3.63, 0.0, 14.46], [3.63, 2.1, 15.9], [5.44, 1.05, 18.91], [3.63, 0.0, 20.35], [3.63, 2.1, 21.78], [5.43, 1.08, 24.78], [3.61, 0.03, 26.2], [3.6, 2.12, 27.64], [3.63, 4.18, 7.15], [1.81, 3.13, 8.58], [1.81, 5.23, 10.02], [3.63, 4.19, 13.03], [1.81, 3.14, 14.46], [1.81, 5.24, 15.9], [3.63, 4.19, 18.91], [1.81, 3.14, 20.35], [1.81, 5.24, 21.78], [3.62, 4.22, 24.78], [1.8, 3.17, 26.2], [1.81, 5.27, 27.63], [-0.13, 2.48, 43.25], [2.29, 2.48, 41.97], [1.08, 0.39, 40.7], [-0.13, 2.49, 38.32], [2.29, 2.49, 37.03], [1.08, 0.39, 35.74], [-0.12, 2.48, 33.33], [2.3, 2.49, 32.07], [1.09, 0.39, 30.8], [3.5, 4.58, 43.25], [-1.34, 4.58, 41.97], [4.7, 2.48, 40.7], [3.5, 4.58, 38.32], [-1.34, 4.58, 37.03], [4.71, 2.49, 35.74], [3.5, 4.58, 33.35], [-1.34, 4.59, 32.09], [4.73, 2.5, 30.82], [3.5, 0.39, 43.25], [5.92, 0.39, 41.97], [1.08, 4.58, 40.7], [3.5, 0.39, 38.32], [5.92, 0.39, 37.03], [1.08, 4.58, 35.74], [3.51, 0.4, 33.35], [5.92, 0.39, 32.07], [1.06, 4.57, 30.82]], "relaxed_positions_A": [[1.81, 1.04, 7.15], [3.62, 6.27, 8.58], [-0.0, 2.09, 10.02], [1.81, 1.05, 13.03], [0.0, 0.0, 14.46], [0.0, 2.1, 15.9], [1.81, 1.05, 18.91], [0.0, 0.0, 20.35], [0.0, 2.1, 21.78], [1.8, 1.07, 24.74], [-0.01, 0.02, 26.18], [-0.01, 2.12, 27.64], [-0.0, 4.18, 7.15], [5.44, 3.13, 8.58], [-1.82, 5.23, 10.02], [0.0, 4.19, 13.03], [5.44, 3.14, 14.46], [-1.81, 5.24, 15.9], [0.0, 4.19, 18.91], [5.44, 3.14, 20.35], [-1.81, 5.24, 21.78], [-0.02, 4.21, 24.75], [-1.83, 3.16, 26.19], [-1.82, 5.26, 27.63], [5.44, 1.04, 7.15], [-0.01, 6.27, 8.58], [3.63, 2.09, 10.02], [5.44, 1.05, 13.03], [3.63, 0.0, 14.46], [3.63, 2.1, 15.9], [5.44, 1.05, 18.91], [3.63, 0.0, 20.35], [3.63, 2.1, 21.78], [5.44, 1.07, 24.75], [3.62, 0.02, 26.17], [3.6, 2.11, 27.62], [3.63, 4.18, 7.15], [1.81, 3.13, 8.58], [1.81, 5.23, 10.02], [3.63, 4.19, 13.03], [1.81, 3.14, 14.46], [1.81, 5.24, 15.9], [3.63, 4.19, 18.91], [1.81, 3.14, 20.35], [1.81, 5.24, 21.78], [3.62, 4.21, 24.75], [1.8, 3.17, 26.18], [1.8, 5.27, 27.61], [-0.15, 2.46, 43.29], [2.27, 2.46, 42.01], [1.06, 0.36, 40.73], [-0.14, 2.46, 38.36], [2.27, 2.46, 37.07], [1.06, 0.36, 35.78], [-0.12, 2.49, 33.4], [2.3, 2.49, 32.12], [1.09, 0.4, 30.85], [3.48, 4.55, 43.29], [-1.36, 4.55, 42.01], [4.69, 2.46, 40.73], [3.49, 4.56, 38.36], [-1.35, 4.56, 37.07], [4.69, 2.46, 35.78], [3.5, 4.59, 33.42], [-1.34, 4.59, 32.14], [4.73, 2.51, 30.86], [3.48, 0.36, 43.29], [5.9, 0.36, 42.01], [1.06, 4.55, 40.73], [3.49, 0.37, 38.36], [5.9, 0.37, 37.07], [1.06, 4.56, 35.78], [3.51, 0.41, 33.42], [5.92, 0.39, 32.12], [1.07, 4.58, 30.87]], "largest_force_eV_per_A": 0.016}, "run_times": ["structure search with the learned potential PET-MAD and D3 (75 atoms): 159 s on 16 vCPUs (AMD EPYC).", "r²SCAN+rVV10 potentials and edges of a bulk crystal in our DFT code (3 atoms): 5 s on 16 vCPUs (AMD EPYC).", "HSE06 band edges of a bulk crystal in our DFT code (3 atoms): 8 s on 16 vCPUs (AMD EPYC).", "r²SCAN+rVV10 relaxation of a slab in our DFT code, 3 runs (27 to 75 atoms): 23 to 400 s each on 16 vCPUs (AMD EPYC).", "r²SCAN+rVV10 single point of a slab in our DFT code, 3 runs (27 to 75 atoms): 37 to 336 s each on 16 vCPUs (AMD EPYC, Intel Xeon)."]}